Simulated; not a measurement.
{"subject": "Segregation of Al to the Σ11 (113)[1-10] symmetric tilt boundary of Cu (fcc)", "series": ["Guests at the Σ11 (113)[1-10] symmetric tilt boundary of Cu (fcc), in which the guest changes", "Al at the grain boundaries of Cu (fcc), in which the boundary changes", "Al at the Σ11 (113)[1-10] symmetric tilt boundary of fcc metals, in which the host changes"], "method": "Plane-wave PAW r²SCAN, at a cutoff of 450 eV, with no spin–orbit coupling, zero-point energy or entropy. The periodic cell has 176 sites and one guest for every 0.85 nm² of the boundary, 9.8 Å from its images. Its size is fixed, and its second boundary, whose atoms are held, is 12.0 Å away. The learned potential PET-MAD proposed forms at the boundary from 19 starts. r²SCAN relaxed 4 of those forms, mostly the likeliest to be lowest. The perfect crystal, in a cell of 108 sites, was searched likewise. The starts had the guest both on sites and in holes, and an atom that it replaces goes to the perfect crystal. A guest beside a vacancy wasn't tried, and a large one may lie lower there. Relaxations ran to 0.015 eV/Å, looser than the program's default, on 4 k-points with a Gaussian smearing of 0.25 eV. Each energy is a single point on 30 k-points, at a smearing of 0.15 eV, with a search for lower electronic states, extrapolated to no smearing. In those the program solves a few k-points and interpolates to the rest, which isn't its default, and the search's trials take a coarser mesh. The other cells' meshes are about as dense. The other methods are such single points on r²SCAN's lowest structures, scaled to their own volume of Cu: PBEsol (360 eV, lengths × 0.9964) and RPBE (360 eV, lengths × 1.0269). Neighbours are an element's atoms up to 1.25 times as far as its nearest. A segregation energy is a form's energy less that of the guest's lowest form in the perfect crystal, so a negative one means that the boundary binds it. Whether the guest would dissolve or precipitate isn't tested.", "known_errors": "In our tests on 14 cases in metals, twice the area moved the lowest segregation energy by 0.04 eV on average (6% of the mean size, and at most 0.20 eV), and the change in the work of separation by 0.05 eV on average (5% of the mean size, and at most 0.39 eV). Harder searches on other potentials found a form over 0.05 eV lower, in the bulk or at the boundary, in none of 40 random cases, and on the faces in 1 of 40.", "lab_check": "This sort missed its lab check, of segregation energies in metals. Differences between guests' enthalpies in one metal were off by 0.43 eV, or 139% of their measured size. The median of three of our higher-energy boundaries stood for a polycrystal. Ours is the lowest site's energy at 0 K, while a measurement is made hot, and averages over many sites.", "clean_boundary": {"method": "r²SCAN", "crystal": "fcc", "sigma": 11, "disorientation_deg": 50.48, "energy_J_m2": 0.348, "excess_volume_A": 0.14, "work_of_separation_J_m2": 3.36, "roomiest_hole_radius_A": 1.92, "roomiest_hole_radius_in_the_bulk_A": 1.79, "repeat_in_coincidence_cells": 1, "found_by": "A search of 2,376 trials on interatomic potentials, ranked by the learned PET-MAD, varied the grains' slide, the boundary's number of atoms and its repeat, at the crystal's composition. r²SCAN relaxed the lowest candidates, and this is the lowest of those that ended soundly, or the simplest that ties with it."}, "in_the_perfect_crystal": [{"form": "in place of Cu", "r²SCAN": {"site_without_the_guest": {"neighbours": "12 Cu at a mean 2.53 Å", "Voronoi_volume_A3": 11.4}, "guest_to_neighbours_A": {"Cu": [2.54, 2.54, 2.54, 2.54, 2.54, 2.54, 2.54, 2.54, 2.54, 2.54, 2.55, 2.55]}, "guest_Voronoi_volume_A3": 11.7, "largest_move_of_the_host_A": 0.02, "guest_Bader_charge_e": 1.75}}], "at_the_boundary": [{"form": "in place of Cu, on the plane (the roomiest site)", "such_places_per_nm2": 9.43, "r²SCAN": {"site_without_the_guest": {"neighbours": "12 Cu at a mean 2.57 Å", "Voronoi_volume_A3": 12.1}, "guest_to_neighbours_A": {"Cu": [2.54, 2.55, 2.58, 2.58, 2.58, 2.58, 2.58, 2.58, 2.61, 2.61, 2.61, 2.61]}, "guest_Voronoi_volume_A3": 12.4, "largest_move_of_the_host_A": 0.04, "guest_Bader_charge_e": 1.63, "segregation_energy_eV": -0.1}}, {"form": "in place of Cu, 2.2 Å from the plane", "such_places_per_nm2": 18.87, "r²SCAN": {"site_without_the_guest": {"neighbours": "12 Cu at a mean 2.53 Å", "Voronoi_volume_A3": 11.5}, "guest_to_neighbours_A": {"Cu": [2.51, 2.53, 2.53, 2.54, 2.54, 2.56, 2.56, 2.56, 2.56, 2.57, 2.57, 2.58]}, "guest_Voronoi_volume_A3": 11.7, "largest_move_of_the_host_A": 0.04, "guest_Bader_charge_e": 1.72, "segregation_energy_eV": -0.02}}, {"form": "in place of Cu, 1.2 Å from the plane", "such_places_per_nm2": 18.87, "r²SCAN": {"site_without_the_guest": {"neighbours": "11 Cu at a mean 2.52 Å", "Voronoi_volume_A3": 11.8}, "guest_to_neighbours_A": {"Cu": [2.41, 2.52, 2.53, 2.53, 2.53, 2.53, 2.55, 2.55, 2.58, 2.59, 2.6]}, "guest_Voronoi_volume_A3": 12.1, "largest_move_of_the_host_A": 0.05, "guest_Bader_charge_e": 1.69, "segregation_energy_eV": 0.0}}, {"form": "in place of Cu, 3.3 Å from the plane (the tightest site)", "such_places_per_nm2": 18.87, "r²SCAN": {"site_without_the_guest": {"neighbours": "12 Cu at a mean 2.52 Å", "Voronoi_volume_A3": 11.4}, "guest_to_neighbours_A": {"Cu": [2.52, 2.52, 2.53, 2.54, 2.54, 2.54, 2.54, 2.54, 2.54, 2.56, 2.56, 2.56]}, "guest_Voronoi_volume_A3": 11.6, "largest_move_of_the_host_A": 0.04, "guest_Bader_charge_e": 1.76, "segregation_energy_eV": 0.01}}], "lowest_form": {"segregation_energy_eV": {"r²SCAN": -0.1, "PBEsol": -0.12, "RPBE": -0.06}, "agreement": "The methods agree on the sign. In r²SCAN, PBEsol and RPBE the boundary binds the guest. They span 0.06 eV, or 50% of the largest."}, "cohesion": {"method": "The cell is parted at the weakest cut that was found for the clean boundary (others may be as weak) by 13 Å of vacuum, with a dipole correction, and relaxed. The change in the work of separation is the guest's energy on the faces less that in its lowest form at the boundary (Rice and Wang's measure), so a positive one strengthens it and a negative one embrittles it. This is ideal brittle parting, with no plasticity, and it matters only as far as the guest gathers there. r²SCAN relaxed 3 of the potential's forms on the faces.", "lab_check": "This sort passed its lab check, of the sign of a guest's effect on cohesion in metals. Most of those measurements are loose, and the size of the change is unchecked.", "with_the_guest_in_its_lowest_form_on_or_just_under_either_face": {"form": "in place of Cu, 0.8 Å beneath the outermost plane of a face, though open to the vacuum", "r²SCAN": {"site_without_the_guest": {"neighbours": "10 Cu at a mean 2.52 Å", "Voronoi_volume_A3": 14.7}, "guest_to_neighbours_A": {"Cu": [2.48, 2.48, 2.48, 2.54, 2.55, 2.58, 2.58, 2.66, 2.66, 2.67]}, "largest_move_of_the_host_A": 0.1, "guest_Bader_charge_e": 1.57, "change_in_work_function_eV": 0.0, "segregation_energy_eV": -0.08}, "change_in_work_of_separation_eV_per_guest": {"r²SCAN": 0.02, "PBEsol": 0.01, "RPBE": 0.07}, "at_this_coverage": {"r²SCAN": {"J_m2": 0.0, "percent_of_the_clean_work": 0.1}}, "agreement": "In RPBE it raises the work of separation of the boundary. In r²SCAN and PBEsol the value is within 0.05 eV of zero. They span 0.06 eV, or 86% of the largest."}, "with_the_guest_left_where_that_cut_finds_it": {"form": "in place of Cu, in the outermost plane of a face", "r²SCAN": {"site_without_the_guest": {"neighbours": "7 Cu at a mean 2.48 Å"}, "guest_to_neighbours_A": {"Cu": [2.5, 2.5, 2.51, 2.52, 2.53, 2.53, 2.53]}, "largest_move_of_the_host_A": 0.05, "guest_Bader_charge_e": 1.23, "change_in_work_function_eV": -0.01, "segregation_energy_eV": -0.07}, "change_in_work_of_separation_eV_per_guest": {"r²SCAN": 0.02, "PBEsol": 0.01, "RPBE": 0.17}, "at_this_coverage": {"r²SCAN": {"J_m2": 0.0, "percent_of_the_clean_work": 0.1}}, "agreement": "In RPBE it raises the work of this parting, which isn't the easiest. In r²SCAN and PBEsol the value is within 0.05 eV of zero. They span 0.16 eV, or 94% of the largest."}}, "structure": {"about": "The lowest form at the boundary, relaxed in r²SCAN, in Å, from the guest outwards. The boundary is normal to z.", "cell": [[5.057, -8.386, 0.0], [5.057, 8.386, 0.0], [0.0, 0.0, 24.006]], "atoms": "Al 0.00 0.00 0.00; Cu -2.54 0.02 0.00; Cu 2.55 0.02 0.00; Cu 0.01 -2.28 1.20; Cu 0.00 -2.28 -1.20; Cu -1.27 -0.34 2.22; Cu 1.27 -0.35 -2.22; Cu 1.27 -0.34 2.22; Cu -1.27 -0.34 -2.22; Cu 1.27 1.94 -1.20; Cu -1.27 1.94 1.20; Cu 1.27 1.94 1.20; Cu -1.27 1.94 -1.20; Cu -2.53 -2.26 1.20; Cu 2.53 -2.26 -1.20; Cu -2.53 -2.26 -1.20; Cu 2.54 -2.26 1.20; Cu 0.00 1.57 3.33; Cu 0.00 1.57 -3.34; Cu -1.26 -4.19 0.00; Cu 1.27 -4.19 0.00; Cu -1.26 4.21 0.00; Cu 1.27 4.21 0.00; Cu 3.79 -0.34 -2.21; Cu -3.79 -0.34 2.21; Cu 3.80 -0.34 2.21; Cu -3.80 -0.34 -2.21; Cu 3.79 1.93 -1.20; Cu -3.80 1.93 1.20; Cu 3.80 1.93 1.20; Cu -3.80 1.93 -1.20; Cu -1.26 -2.63 3.34; Cu 1.27 -2.63 3.34; Cu 1.26 -2.63 -3.34; Cu -1.27 -2.63 -3.34; Cu 0.00 -0.72 4.38; Cu 0.00 3.86 2.21; Cu -0.01 -0.72 -4.38; Cu 0.00 3.86 -2.21; Cu 2.53 1.56 -3.34; Cu 2.53 1.56 3.33; Cu -2.53 1.56 3.33; Cu -2.54 1.56 -3.33; Cu 0.00 -4.54 2.21; Cu 0.00 -4.54 -2.21; Cu 2.53 -0.72 4.38; Cu 2.52 -0.72 -4.38; Cu 2.53 3.85 -2.21; Cu -2.53 3.85 2.21; Cu 2.53 3.85 2.21; Cu -2.53 -0.72 4.38; Cu -2.53 3.85 -2.21; Cu -2.54 -0.72 -4.38; Cu 1.26 3.48 4.38; Cu 1.26 3.48 -4.38; Cu -1.27 3.48 4.38; Cu -1.27 3.48 -4.38; Cu 1.26 1.18 5.48; Cu 1.25 1.18 -5.48; Cu -1.27 1.18 5.48; Cu -1.28 1.18 -5.48; Cu 0.01 6.13 1.19; Cu 0.00 6.13 -1.20; Cu -0.01 -3.01 5.48; Cu -0.01 -3.01 -5.48; Cu 1.26 -4.91 4.38; Cu 1.26 -4.91 -4.38; Cu -1.27 -4.91 4.38; Cu -1.27 -4.91 -4.38; Cu 2.52 -3.01 5.48; Cu 2.52 -3.01 -5.48; Cu 1.25 -1.10 6.53; Cu 1.25 -1.10 -6.54; Cu -2.54 -3.01 5.48; Cu -2.54 -3.01 -5.48; Cu -1.28 -1.10 6.53; Cu -1.28 -1.10 -6.54; Cu 3.78 1.18 -5.48; Cu 3.79 1.18 5.48; Cu 1.26 5.76 -3.33; Cu -1.26 5.76 3.33; Cu 1.26 5.76 3.33; Cu -1.27 5.76 -3.33; Cu -3.80 1.18 5.48; Cu -3.80 1.18 -5.48; Cu -0.01 3.09 6.53; Cu -0.01 3.09 -6.53; Cu 0.00 -6.82 3.33; Cu 0.00 -6.82 -3.34; Cu 3.78 -1.10 6.54; Cu 3.78 -1.10 -6.54; Cu -3.80 -1.10 6.54; Cu -3.81 -1.10 -6.54; Cu 2.52 3.09 6.53; Cu 2.51 3.09 -6.53; Cu -2.54 3.09 6.53; Cu -2.54 3.09 -6.54; Cu -0.01 0.80 7.63; Cu -0.01 5.37 5.48; Cu -0.01 5.37 -5.48; Cu -0.02 0.80 -7.63; Cu 2.51 0.80 7.63; Cu 2.51 0.80 -7.63; Cu -2.54 0.80 7.63; Cu -2.54 0.80 -7.63; Cu 0.00 -8.38 0.00; Cu -0.01 -5.30 6.53; Cu -0.01 -5.30 -6.54; Cu 1.25 -3.40 7.63; Cu 1.25 -3.40 -7.63; Cu -1.28 -3.40 7.63; Cu -1.28 -3.40 -7.63; Cu -0.02 -1.49 8.68; Cu -0.02 -1.48 -8.68; Cu 0.00 7.67 4.38; Cu -0.01 7.67 -4.38; Cu 2.51 -1.48 8.68; Cu 2.51 -1.48 -8.68; Cu -2.55 -1.49 8.68; Cu -2.55 -1.49 -8.68; Cu 1.25 2.71 8.68; Cu 1.24 2.71 -8.68; Cu -1.28 2.71 8.68; Cu -1.28 2.71 -8.68; Cu 1.25 4.99 7.63; Cu 1.25 4.99 -7.63; Cu -1.28 4.99 7.63; Cu -1.28 4.99 -7.63; Cu 1.24 0.42 9.80; Cu 1.24 0.42 -9.80; Cu -1.29 0.42 9.80; Cu -1.29 0.42 -9.80; Cu 1.25 -5.68 8.68; Cu 1.25 -5.68 -8.68; Cu -1.28 -5.68 8.68; Cu -1.28 -5.68 -8.68; Cu -0.02 -3.78 9.80; Cu -0.02 -3.78 -9.80; Cu 3.77 0.42 9.80; Cu 3.77 0.42 -9.80; Cu -3.81 0.42 9.80; Cu -3.81 0.42 -9.80; Cu -0.01 -7.59 7.63; Cu -0.02 -7.59 -7.64; Cu 2.51 -3.78 9.80; Cu 2.51 -3.78 -9.80; Cu -2.55 -3.78 9.80; Cu -2.55 -3.78 -9.80; Cu -0.02 4.61 9.80; Cu -0.02 4.61 -9.80; Cu 1.24 -1.86 10.81; Cu 1.24 -1.86 -10.81; Cu -1.29 -1.86 10.81; Cu -1.29 -1.86 -10.81; Cu -0.02 2.33 10.81; Cu -0.02 2.33 -10.81; Cu -0.02 6.90 8.68; Cu -0.02 6.90 -8.68; Cu 2.50 2.33 10.81; Cu 2.50 2.33 -10.81; Cu -2.55 2.34 10.81; Cu -2.55 2.34 -10.81; Cu 3.77 -1.86 10.81; Cu 3.77 -1.86 -10.81; Cu -3.82 -1.86 10.81; Cu -3.82 -1.86 -10.81; Cu -0.02 0.06 12.00; Cu 2.50 0.06 12.00; Cu -2.55 0.06 12.00; Cu -0.02 -6.05 10.81; Cu -0.02 -6.05 -10.81; Cu 1.24 -4.13 12.00; Cu -1.29 -4.13 12.00; Cu 1.24 4.25 12.00; Cu -1.29 4.25 12.00; Cu -0.02 -8.32 12.00"}, "run_times": ["relaxations with the learned potential PET-MAD, which propose the guest's sites, 3 runs (108 to 176 atoms): 103 to 351 s each on 16 vCPUs (AMD EPYC, Intel Xeon).", "r²SCAN relaxation, 5 runs (108 to 176 atoms): 95 to 259 s each on 8 vCPUs (AMD EPYC).", "r²SCAN single point, with a search for lower electronic states, in the DFT code, 2 runs (108 to 176 atoms): 354 to 761 s each on 16 vCPUs (AMD EPYC).", "r²SCAN single point, with a search for lower electronic states, in the DFT code, 6 runs (108 to 176 atoms): 31 to 88 s each on one H200.", "PBEsol stresses of the perfect crystal, for its lattice, in the DFT code (1 atoms): 4 s on 16 vCPUs (AMD EPYC).", "PBEsol single point, with a search for lower electronic states, in the DFT code, 2 runs (108 atoms): 319 to 424 s each on 8 vCPUs (AMD EPYC).", "RPBE stresses of the perfect crystal, for its lattice, in the DFT code (1 atoms): 5 s on 16 vCPUs (AMD EPYC).", "RPBE single point, with a search for lower electronic states, in the DFT code, 2 runs (108 atoms): 466 to 614 s each on 8 vCPUs (AMD EPYC).", "r²SCAN relaxation, 7 runs (176 atoms): 10 to 14 s each on one H200.", "r²SCAN relaxation, 2 runs (176 atoms): 12 to 13 s each on one H100.", "PBEsol single point, with a search for lower electronic states, in the DFT code, 2 runs (176 atoms): 30 to 32 s each on one H100.", "PBEsol single point, with a search for lower electronic states, in the DFT code (176 atoms): 531 s on 16 vCPUs (AMD EPYC).", "RPBE single point, with a search for lower electronic states, in the DFT code, 3 runs (176 atoms): 27 to 38 s each on one H200.", "RPBE single point, with a search for lower electronic states, in the DFT code (176 atoms): 399 s on 16 vCPUs (AMD EPYC).", "r²SCAN relaxation (176 atoms): 170 s on 16 vCPUs (AMD EPYC).", "r²SCAN single point, with a search for lower electronic states, in the DFT code, 2 runs (176 atoms): 75 to 83 s each on one H100.", "PBEsol single point, with a search for lower electronic states, in the DFT code, 2 runs (176 atoms): 33 to 37 s each on one H200.", "RPBE single point, with a search for lower electronic states, in the DFT code (176 atoms): 32 s on one H100."]}